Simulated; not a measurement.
{"series": "Selective deposition: MoO₂Cl₂ [dichlorodioxomolybdenum] on a layer of tBuCOOH [pivalic acid] on each surface", "what_changes": "the surface", "about": "These values are gathered from the members' own records, and the series may have further members that aren't given here. A pair of members is compared in the methods that have both. The methods disagree on it if two put it in opposite orders, each by more than any stated margin, and it's otherwise too close to tell if one is within that margin. Signs are counted likewise. A percentage is null where the mean size is within the margin. Agreement between methods doesn't show that they're right.", "quantities": [{"quantity": "the whole precursor's adsorption energy on the full layer, in eV", "methods_and_checks": ["Plane-wave PAW DFT on slabs in the DFT code. Learned potentials proposed the structures, r²SCAN+rVV10 converged them, and any other method is a single point on those. Energies have no zero-point terms. Each member has the fastest of its searched reactions, by transition-state theory at 250 °C and 10 Pa, so the sort can change along the series. A product can fall back until its by-product leaves, or until a further step uses it up, which is assumed to take a second. An H atom that splits off an arriving molecule on a metal is assumed not to return. The layer is one packing in a small periodic cell, on an ideal slab, and a missing molecule repeats in every cell. A real layer has a range of gaps, and boundaries and dirt, and can spread aside to make room. A co-reactant can also change it, as by hydrolysing a silane's remaining ligands. So these numbers don't say whether a real film grows. No barrier in a layer has been checked against a measurement. Forty cases on layers were searched again, from another seed and with twice the effort. In r²SCAN+rVV10, 76 bound states moved by 0.06 eV on average (5% of the binding), and three were lower by 0.2 to 0.9 eV. 126 reactions' tops moved by 0.15 eV (13% of their mean distance from the gas's level): 12 were lower by 0.2 to 1.3 eV, and 14 higher by 0.2 to 1.0. So the fastest rate at 250 °C moved over a hundredfold on 17 of 75 faces. Both searches share their potentials and their rules for sites, and can miss the same path. These are calculated steps on ideal slabs, and no forecast of whether or where a film grows, even where the methods agree. A rule that we built on such steps called 22 of 50 published cases of selective deposition rightly (44%), where always saying “no selectivity” gets 25."], "members": [{"member": "amorphous Al₂O₃ with 7.2 OH per nm²", "r²SCAN+rVV10": -0.33, "rev-vdW-DF2": -0.27, "optB88-vdW": -0.42, "HSE06-D3(BJ)": -0.39}, {"member": "amorphous SiO₂ with 4.1 OH per nm²", "r²SCAN+rVV10": -0.64, "rev-vdW-DF2": -0.49, "optB88-vdW": -0.73, "HSE06-D3(BJ)": -0.7, "ωB97M-V": -0.71}, {"member": "amorphous Si₃N₄ with 4.3 NH₂ and 4.3 NH per nm²", "r²SCAN+rVV10": -0.34, "rev-vdW-DF2": -0.28, "optB88-vdW": -0.42, "HSE06-D3(BJ)": -0.4}, {"member": "bare Mo(110)", "note": "It binds more strongly beyond a barrier to its entry.", "r²SCAN+rVV10": -0.48, "rev-vdW-DF2": -0.35, "optB88-vdW": -0.53}, {"member": "bare TiN(100)", "note": "It's held by a transfer of charge, with no bond, and so this depends on its coverage.", "r²SCAN+rVV10": -0.66, "rev-vdW-DF2": -0.53, "optB88-vdW": -0.7}], "agreement": {"margin": 0.1, "all methods": {"on_each_member's_sign": {"agree": 5, "disagree": 0}, "on_each_pair's_order": {"agree": 6, "disagree": 0, "too_close_to_tell": 4}}, "rev-vdW-DF2 against r²SCAN+rVV10": {"on_each_member's_sign": {"agree": 5, "disagree": 0}, "on_each_pair's_order": {"agree": 6, "disagree": 0, "too_close_to_tell": 4}, "mean_difference": 0.106, "mean_absolute_difference_as_percent_of_the_mean_size": 21.6, "mean_absolute_difference_in_changes_between_members_as_percent_of_their_mean_size": 26.0}, "optB88-vdW against r²SCAN+rVV10": {"on_each_member's_sign": {"agree": 5, "disagree": 0}, "on_each_pair's_order": {"agree": 8, "disagree": 0, "too_close_to_tell": 2}, "mean_difference": -0.07, "mean_absolute_difference_as_percent_of_the_mean_size": 14.3, "mean_absolute_difference_in_changes_between_members_as_percent_of_their_mean_size": 14.6}, "HSE06-D3(BJ) against r²SCAN+rVV10": {"on_each_member's_sign": {"agree": 3, "disagree": 0}, "on_each_pair's_order": {"agree": 2, "disagree": 0, "too_close_to_tell": 1}, "mean_difference": -0.06, "mean_absolute_difference_as_percent_of_the_mean_size": 13.7, "mean_absolute_difference_in_changes_between_members_as_percent_of_their_mean_size": 0.0}}}, {"quantity": "the energy of the fastest reaction's top on the full layer, from the reactants, in eV", "methods_and_checks": ["Plane-wave PAW DFT on slabs in the DFT code. Learned potentials proposed the structures, r²SCAN+rVV10 converged them, and any other method is a single point on those. Energies have no zero-point terms. Each member has the fastest of its searched reactions, by transition-state theory at 250 °C and 10 Pa, so the sort can change along the series. A product can fall back until its by-product leaves, or until a further step uses it up, which is assumed to take a second. An H atom that splits off an arriving molecule on a metal is assumed not to return. The layer is one packing in a small periodic cell, on an ideal slab, and a missing molecule repeats in every cell. A real layer has a range of gaps, and boundaries and dirt, and can spread aside to make room. A co-reactant can also change it, as by hydrolysing a silane's remaining ligands. So these numbers don't say whether a real film grows. No barrier in a layer has been checked against a measurement. Forty cases on layers were searched again, from another seed and with twice the effort. In r²SCAN+rVV10, 76 bound states moved by 0.06 eV on average (5% of the binding), and three were lower by 0.2 to 0.9 eV. 126 reactions' tops moved by 0.15 eV (13% of their mean distance from the gas's level): 12 were lower by 0.2 to 1.3 eV, and 14 higher by 0.2 to 1.0. So the fastest rate at 250 °C moved over a hundredfold on 17 of 75 faces. Both searches share their potentials and their rules for sites, and can miss the same path. These are calculated steps on ideal slabs, and no forecast of whether or where a film grows, even where the methods agree. A rule that we built on such steps called 22 of 50 published cases of selective deposition rightly (44%), where always saying “no selectivity” gets 25."], "members": [{"member": "amorphous Al₂O₃ with 7.2 OH per nm²", "note": "[C₅H₉O₂]* + MoO₂Cl₂ → Cl* + [C₅H₉O₂]MoO₂Cl*, where the inhibitor's group is in square brackets. Somewhere on its path other bonds changed too, or an inhibitor was pushed up.", "r²SCAN+rVV10": 1.76, "rev-vdW-DF2": 2.09, "optB88-vdW": 1.85, "HSE06-D3(BJ)": 1.82}, {"member": "amorphous SiO₂ with 4.1 OH per nm²", "note": "O–H* + MoO₂Cl₂ → O–MoO₂Cl* + HCl.", "r²SCAN+rVV10": 0.05, "rev-vdW-DF2": 0.25, "optB88-vdW": -0.03, "HSE06-D3(BJ)": 0.02, "ωB97M-V": 0.02}, {"member": "amorphous Si₃N₄ with 4.3 NH₂ and 4.3 NH per nm²", "note": "[C₅H₉O₂]* + MoO₂Cl₂ → Cl* + [C₅H₉O₂]MoO₂Cl, where the inhibitor's group is in square brackets. ", "r²SCAN+rVV10": 1.9, "rev-vdW-DF2": 1.99, "optB88-vdW": 1.83, "HSE06-D3(BJ)": 1.89}, {"member": "bare Mo(110)", "note": "MoO₂Cl₂ → MoOCl₂* + O*. Its top is a constrained structure, and no saddle. Somewhere on its path inhibitors have moved across the face, with no barrier calculated for that.", "r²SCAN+rVV10": -0.19, "rev-vdW-DF2": 0.04, "optB88-vdW": -0.14}, {"member": "bare TiN(100)", "note": "MoO₂Cl₂ → MoO₂Cl* + Cl*. Its product has a MoO₂Cl with no bond to the face or the layer. Whether that would stay wasn't calculated. The single point of the reaction's top lies 0.20 eV below the run that made its structure, so the two are probably in different electronic states.", "r²SCAN+rVV10": 1.12, "rev-vdW-DF2": 1.59, "optB88-vdW": 1.32}], "agreement": {"margin": 0.1, "all methods": {"on_each_member's_sign": {"agree": 3, "disagree": 0, "too_close_to_tell": 2}, "on_each_pair's_order": {"agree": 9, "disagree": 0, "too_close_to_tell": 1}}, "rev-vdW-DF2 against r²SCAN+rVV10": {"on_each_member's_sign": {"agree": 3, "disagree": 0, "too_close_to_tell": 2}, "on_each_pair's_order": {"agree": 9, "disagree": 0, "too_close_to_tell": 1}, "mean_difference": 0.264, "mean_absolute_difference_as_percent_of_the_mean_size": 26.3, "mean_absolute_difference_in_changes_between_members_as_percent_of_their_mean_size": 15.1}, "optB88-vdW against r²SCAN+rVV10": {"on_each_member's_sign": {"agree": 4, "disagree": 0, "too_close_to_tell": 1}, "on_each_pair's_order": {"agree": 9, "disagree": 0, "too_close_to_tell": 1}, "mean_difference": 0.038, "mean_absolute_difference_as_percent_of_the_mean_size": 9.8, "mean_absolute_difference_in_changes_between_members_as_percent_of_their_mean_size": 12.2}, "HSE06-D3(BJ) against r²SCAN+rVV10": {"on_each_member's_sign": {"agree": 2, "disagree": 0, "too_close_to_tell": 1}, "on_each_pair's_order": {"agree": 2, "disagree": 0, "too_close_to_tell": 1}, "mean_difference": 0.00667, "mean_absolute_difference_as_percent_of_the_mean_size": 2.7, "mean_absolute_difference_in_changes_between_members_as_percent_of_their_mean_size": 4.9}}}, {"quantity": "the whole precursor's adsorption energy on the layer with one molecule missing, in eV", "methods_and_checks": ["Plane-wave PAW DFT on slabs in the DFT code. Learned potentials proposed the structures, r²SCAN+rVV10 converged them, and any other method is a single point on those. Energies have no zero-point terms. Each member has the fastest of its searched reactions, by transition-state theory at 250 °C and 10 Pa, so the sort can change along the series. A product can fall back until its by-product leaves, or until a further step uses it up, which is assumed to take a second. An H atom that splits off an arriving molecule on a metal is assumed not to return. The layer is one packing in a small periodic cell, on an ideal slab, and a missing molecule repeats in every cell. A real layer has a range of gaps, and boundaries and dirt, and can spread aside to make room. A co-reactant can also change it, as by hydrolysing a silane's remaining ligands. So these numbers don't say whether a real film grows. No barrier in a layer has been checked against a measurement. Forty cases on layers were searched again, from another seed and with twice the effort. In r²SCAN+rVV10, 76 bound states moved by 0.06 eV on average (5% of the binding), and three were lower by 0.2 to 0.9 eV. 126 reactions' tops moved by 0.15 eV (13% of their mean distance from the gas's level): 12 were lower by 0.2 to 1.3 eV, and 14 higher by 0.2 to 1.0. So the fastest rate at 250 °C moved over a hundredfold on 17 of 75 faces. Both searches share their potentials and their rules for sites, and can miss the same path. These are calculated steps on ideal slabs, and no forecast of whether or where a film grows, even where the methods agree. A rule that we built on such steps called 22 of 50 published cases of selective deposition rightly (44%), where always saying “no selectivity” gets 25."], "members": [{"member": "amorphous Al₂O₃ with 7.2 OH per nm²", "r²SCAN+rVV10": -1.14, "rev-vdW-DF2": -0.86, "optB88-vdW": -1.13, "HSE06-D3(BJ)": -1.18, "ωB97M-V": -1.08}, {"member": "amorphous SiO₂ with 4.1 OH per nm²", "r²SCAN+rVV10": -0.66, "rev-vdW-DF2": -0.46, "optB88-vdW": -0.74, "HSE06-D3(BJ)": -0.81, "ωB97M-V": -0.71}, {"member": "amorphous Si₃N₄ with 4.3 NH₂ and 4.3 NH per nm²", "r²SCAN+rVV10": -1.04, "rev-vdW-DF2": -0.83, "optB88-vdW": -1.11, "HSE06-D3(BJ)": -1.16}, {"member": "bare Mo(110)", "r²SCAN+rVV10": -4.23, "rev-vdW-DF2": -3.79, "optB88-vdW": -3.83}, {"member": "bare TiN(100)", "note": "It binds more strongly beyond a barrier to its entry. It's held by a transfer of charge, with no bond, and so this depends on its coverage.", "r²SCAN+rVV10": -0.81, "rev-vdW-DF2": -0.6, "optB88-vdW": -0.8}], "agreement": {"margin": 0.1, "all methods": {"on_each_member's_sign": {"agree": 5, "disagree": 0}, "on_each_pair's_order": {"agree": 8, "disagree": 0, "too_close_to_tell": 2}}, "rev-vdW-DF2 against r²SCAN+rVV10": {"on_each_member's_sign": {"agree": 5, "disagree": 0}, "on_each_pair's_order": {"agree": 9, "disagree": 0, "too_close_to_tell": 1}, "mean_difference": 0.268, "mean_absolute_difference_as_percent_of_the_mean_size": 17.0, "mean_absolute_difference_in_changes_between_members_as_percent_of_their_mean_size": 7.4}, "optB88-vdW against r²SCAN+rVV10": {"on_each_member's_sign": {"agree": 5, "disagree": 0}, "on_each_pair's_order": {"agree": 8, "disagree": 0, "too_close_to_tell": 2}, "mean_difference": 0.054, "mean_absolute_difference_as_percent_of_the_mean_size": 7.2, "mean_absolute_difference_in_changes_between_members_as_percent_of_their_mean_size": 13.9}, "HSE06-D3(BJ) against r²SCAN+rVV10": {"on_each_member's_sign": {"agree": 3, "disagree": 0}, "on_each_pair's_order": {"agree": 2, "disagree": 0, "too_close_to_tell": 1}, "mean_difference": -0.103, "mean_absolute_difference_as_percent_of_the_mean_size": 10.9, "mean_absolute_difference_in_changes_between_members_as_percent_of_their_mean_size": 22.9}, "ωB97M-V against r²SCAN+rVV10": {"on_each_member's_sign": {"agree": 2, "disagree": 0}, "on_each_pair's_order": {"agree": 1, "disagree": 0}, "mean_difference": 0.005, "mean_absolute_difference_as_percent_of_the_mean_size": 6.1, "mean_absolute_difference_in_changes_between_members_as_percent_of_their_mean_size": 22.9}}}, {"quantity": "the energy of the fastest reaction's top on the layer with one molecule missing, from the reactants, in eV", "methods_and_checks": ["Plane-wave PAW DFT on slabs in the DFT code. Learned potentials proposed the structures, r²SCAN+rVV10 converged them, and any other method is a single point on those. Energies have no zero-point terms. Each member has the fastest of its searched reactions, by transition-state theory at 250 °C and 10 Pa, so the sort can change along the series. A product can fall back until its by-product leaves, or until a further step uses it up, which is assumed to take a second. An H atom that splits off an arriving molecule on a metal is assumed not to return. The layer is one packing in a small periodic cell, on an ideal slab, and a missing molecule repeats in every cell. A real layer has a range of gaps, and boundaries and dirt, and can spread aside to make room. A co-reactant can also change it, as by hydrolysing a silane's remaining ligands. So these numbers don't say whether a real film grows. No barrier in a layer has been checked against a measurement. Forty cases on layers were searched again, from another seed and with twice the effort. In r²SCAN+rVV10, 76 bound states moved by 0.06 eV on average (5% of the binding), and three were lower by 0.2 to 0.9 eV. 126 reactions' tops moved by 0.15 eV (13% of their mean distance from the gas's level): 12 were lower by 0.2 to 1.3 eV, and 14 higher by 0.2 to 1.0. So the fastest rate at 250 °C moved over a hundredfold on 17 of 75 faces. Both searches share their potentials and their rules for sites, and can miss the same path. These are calculated steps on ideal slabs, and no forecast of whether or where a film grows, even where the methods agree. A rule that we built on such steps called 22 of 50 published cases of selective deposition rightly (44%), where always saying “no selectivity” gets 25."], "members": [{"member": "amorphous Al₂O₃ with 7.2 OH per nm²", "note": "O–H* + MoO₂Cl₂ → O–MoO₂Cl* + HCl. Its top is a constrained structure, and no saddle. The path was still rising at its top, so the true one may be higher, unless that rise was only the springs' strain.", "r²SCAN+rVV10": -0.15, "rev-vdW-DF2": 0.06, "optB88-vdW": -0.18, "HSE06-D3(BJ)": -0.19, "ωB97M-V": 0.04}, {"member": "amorphous SiO₂ with 4.1 OH per nm²", "note": "O–H* + MoO₂Cl₂ → O–MoO₂Cl* + HCl.", "r²SCAN+rVV10": 0.02, "rev-vdW-DF2": 0.25, "optB88-vdW": -0.01, "HSE06-D3(BJ)": 0.0, "ωB97M-V": 0.04}, {"member": "amorphous Si₃N₄ with 4.3 NH₂ and 4.3 NH per nm²", "note": "N–H* + MoO₂Cl₂ → N–MoO₂Cl* + HCl.", "r²SCAN+rVV10": 0.36, "rev-vdW-DF2": 0.55, "optB88-vdW": 0.33, "HSE06-D3(BJ)": 0.26}, {"member": "bare Mo(110)", "note": "MoO₂Cl₂ → MoO₂Cl* + Cl*. It's taken to have no barrier, which DFT didn't test."}, {"member": "bare TiN(100)", "note": "MoO₂Cl₂ → MoO₂Cl₂*, between the inhibitors. Its top is a constrained structure, and no saddle.", "r²SCAN+rVV10": -0.6, "rev-vdW-DF2": -0.04, "optB88-vdW": -0.34}], "agreement": {"margin": 0.1, "all methods": {"on_each_member's_sign": {"agree": 1, "disagree": 0, "too_close_to_tell": 3}, "on_each_pair's_order": {"agree": 4, "disagree": 0, "too_close_to_tell": 2}}, "rev-vdW-DF2 against r²SCAN+rVV10": {"on_each_member's_sign": {"agree": 1, "disagree": 0, "too_close_to_tell": 3}, "on_each_pair's_order": {"agree": 5, "disagree": 0, "too_close_to_tell": 1}, "mean_difference": 0.297, "mean_absolute_difference_as_percent_of_the_mean_size": 105.3, "mean_absolute_difference_in_changes_between_members_as_percent_of_their_mean_size": 37.0}, "optB88-vdW against r²SCAN+rVV10": {"on_each_member's_sign": {"agree": 3, "disagree": 0, "too_close_to_tell": 1}, "on_each_pair's_order": {"agree": 6, "disagree": 0}, "mean_difference": 0.0425, "mean_absolute_difference_as_percent_of_the_mean_size": 31.0, "mean_absolute_difference_in_changes_between_members_as_percent_of_their_mean_size": 28.5}, "HSE06-D3(BJ) against r²SCAN+rVV10": {"on_each_member's_sign": {"agree": 2, "disagree": 0, "too_close_to_tell": 1}, "on_each_pair's_order": {"agree": 3, "disagree": 0}, "mean_difference": -0.0533, "mean_absolute_difference_as_percent_of_the_mean_size": 30.2, "mean_absolute_difference_in_changes_between_members_as_percent_of_their_mean_size": 15.7}, "ωB97M-V against r²SCAN+rVV10": {"on_each_member's_sign": {"agree": 0, "disagree": 0, "too_close_to_tell": 2}, "on_each_pair's_order": {"agree": 0, "disagree": 0, "too_close_to_tell": 1}, "mean_difference": 0.105, "mean_absolute_difference_as_percent_of_the_mean_size": null, "mean_absolute_difference_in_changes_between_members_as_percent_of_their_mean_size": 100.0}}}]}